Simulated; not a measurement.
{"formula": "La2MgTe4", "space_group": "I-42d", "property": "infrared spectrum", "method": {"name": "r²SCAN+rVV10, from the harmonic vibrations at Γ and the Born charges, with the response to a field in r²SCAN", "program": "dft", "known_error": "In our tests of r²SCAN on 200 measured infrared and Raman lines of 41 crystals, half of the frequencies were within 1.6% and nine in ten within 7%, soft ones worst, but no intensity was compared with a measurement."}, "notes": ["By symmetry, the optical modes are 4A1 + 5B1, seen in Raman spectra alone; 5B2 + 10E, seen in both Raman and infrared spectra; and 5A2, seen in neither.", "Only a few kinds of bond are examined in naming a mode's motion, so it may also stretch others.", "The lines are at their harmonic, transverse frequencies, and a negative one is imaginary. Stability away from Γ wasn't calculated. Intensities are areas, averaged over directions and for a mole of the formula as it's written. A relative one has the largest as 100, and is null where symmetry forbids the line. Brackets give the direction of the field that is absorbed. Only the main shares of the kinetic energy are given.", "The values leave out spin–orbit coupling.", "The remaining notes are on the crystal's structure and ground state.", "The gap in r²SCAN+rVV10 is typically 20 to 30% too narrow, by our tests.", "With spin–orbit coupling a gap in r²SCAN+rVV10 is usually too narrow, so it needn't be nearer the real one than the gap without."], "caution": "Some of these results are doubtful; see the notes after them.", "structure": {"cell": {"a": 9.357, "c": 10.041}, "sites": [["Mg", "4a", 0, 0, 0], ["La", "8d", 0.379, 0.25, 0.125], ["Te", "16e", 0.0692, 0.1986, 0.3058]], "relaxed_in": "r²SCAN+rVV10", "starting_structure": "a guess, made by putting other elements into a known structure and scaling its cell"}, "values": {"infrared_active_lines": 15, "strongest_line_cm-1": null, "as_calculated_for_the_unstable_structure": {"strongest_line_cm-1": 177, "its_intensity_km_per_mol": 568, "total_intensity_km_per_mol": 2525, "highest_polar_longitudinal_frequency_cm-1": 214, "lines": [{"frequency_cm-1": -87, "symmetry": "B1", "relative_intensity": null, "raman_active": true, "kinetic_energy": "Mg 98%"}, {"frequency_cm-1": -66, "symmetry": "B2 (∥ c)", "relative_intensity": 65, "raman_active": true, "kinetic_energy": "Mg 72%, Te 20%"}, {"frequency_cm-1": 49, "symmetry": "E (⊥ c)", "relative_intensity": 0, "raman_active": true, "kinetic_energy": "Te 84%"}, {"frequency_cm-1": 53, "symmetry": "A2", "relative_intensity": null, "raman_active": false, "kinetic_energy": "Te 61%, La 39%"}, {"frequency_cm-1": 58, "symmetry": "E (⊥ c)", "relative_intensity": 0, "raman_active": true, "kinetic_energy": "Te 70%, La 27%"}, {"frequency_cm-1": 60, "symmetry": "A1", "relative_intensity": null, "raman_active": true, "kinetic_energy": "La 93%", "motion": "stretches La–Te"}, {"frequency_cm-1": 65, "symmetry": "B2 (∥ c)", "relative_intensity": 0, "raman_active": true, "kinetic_energy": "Te 82%, La 18%"}, {"frequency_cm-1": 72, "symmetry": "B1", "relative_intensity": null, "raman_active": true, "kinetic_energy": "La 85%"}, {"frequency_cm-1": 75, "symmetry": "A2", "relative_intensity": null, "raman_active": false, "kinetic_energy": "Te 71%, La 29%"}, {"frequency_cm-1": 76, "symmetry": "A1", "relative_intensity": null, "raman_active": true, "kinetic_energy": "Te 99%"}, {"frequency_cm-1": 77, "symmetry": "E (⊥ c)", "relative_intensity": 13, "raman_active": true, "kinetic_energy": "Te 78%, La 16%"}, {"frequency_cm-1": 80, "symmetry": "E (⊥ c)", "relative_intensity": 30, "raman_active": true, "kinetic_energy": "La 60%, Te 40%", "motion": "stretches La–Te"}, {"frequency_cm-1": 83, "symmetry": "B2 (∥ c)", "relative_intensity": 49, "raman_active": true, "kinetic_energy": "Te 62%, La 25%"}, {"frequency_cm-1": 95, "symmetry": "B1", "relative_intensity": null, "raman_active": true, "kinetic_energy": "Te 99%"}, {"frequency_cm-1": 98, "symmetry": "E (⊥ c)", "relative_intensity": 24, "raman_active": true, "kinetic_energy": "Te 86%"}, {"frequency_cm-1": 104, "symmetry": "A2", "relative_intensity": null, "raman_active": false, "kinetic_energy": "Te 89%"}, {"frequency_cm-1": 108, "symmetry": "B2 (∥ c)", "relative_intensity": 13, "raman_active": true, "kinetic_energy": "La 47%, Te 47%", "motion": "stretches La–Te"}, {"frequency_cm-1": 115, "symmetry": "B1", "relative_intensity": null, "raman_active": true, "kinetic_energy": "Te 94%"}, {"frequency_cm-1": 119, "symmetry": "A1", "relative_intensity": null, "raman_active": true, "kinetic_energy": "Te 99%"}, {"frequency_cm-1": 120, "symmetry": "A2", "relative_intensity": null, "raman_active": false, "kinetic_energy": "La 54%, Te 46%", "motion": "stretches La–Te"}, {"frequency_cm-1": 122, "symmetry": "E (⊥ c)", "relative_intensity": 19, "raman_active": true, "kinetic_energy": "La 72%, Te 25%", "motion": "stretches La–Te"}, {"frequency_cm-1": 125, "symmetry": "A1", "relative_intensity": null, "raman_active": true, "kinetic_energy": "Te 95%"}, {"frequency_cm-1": 130, "symmetry": "E (⊥ c)", "relative_intensity": 3, "raman_active": true, "kinetic_energy": "Te 82%, La 17%", "motion": "stretches La–Te"}, {"frequency_cm-1": 140, "symmetry": "B1", "relative_intensity": null, "raman_active": true, "kinetic_energy": "Te 92%", "motion": "stretches La–Te"}, {"frequency_cm-1": 145, "symmetry": "E (⊥ c)", "relative_intensity": 89, "raman_active": true, "kinetic_energy": "Te 55%, La 43%", "motion": "stretches La–Te"}, {"frequency_cm-1": 147, "symmetry": "A2", "relative_intensity": null, "raman_active": false, "kinetic_energy": "La 67%, Te 33%", "motion": "stretches La–Te"}, {"frequency_cm-1": 150, "symmetry": "B2 (∥ c)", "relative_intensity": 11, "raman_active": true, "kinetic_energy": "La 68%, Te 26%", "motion": "stretches La–Te"}, {"frequency_cm-1": 177, "symmetry": "E (⊥ c)", "relative_intensity": 100, "raman_active": true, "kinetic_energy": "Mg 87%", "motion": "stretches Mg–Te"}, {"frequency_cm-1": 188, "symmetry": "E (⊥ c)", "relative_intensity": 27, "raman_active": true, "kinetic_energy": "Mg 90%", "motion": "stretches Mg–Te"}]}}, "ground_state": {"method": "r²SCAN+rVV10", "program": "dft", "energy_above_hull_meV_per_atom": 87, "magnetic_order": "none"}, "notes_on_the_results": {"notes": ["The second strongest line, at 145 cm⁻¹, is 89% as strong as the strongest, so a small error could make them change places. No line or strength counts as a value, since the structure is unstable.", "The Born charges, as means over directions and each element's atoms, are 2.91 for Mg, 4.21 for La and −2.83 for Te. A line's dipole needn't follow from the mean Born charges, since their principal values run from −3.39 to −2.35 for Te.", "An imaginary frequency means that in r²SCAN+rVV10 the crystal would distort along that vibration. Moving the atoms along the vibration at 87i cm⁻¹ would lower the space group to I2_12_12_1."]}, "run_times": {"this_property": ["r²SCAN+rVV10 finite-difference Γ-point phonons with their ground state (14 atoms, 75 k-points): 3.7 min on 16 vCPUs (Intel Xeon).", "r²SCAN DFPT permittivity and Born charges with their ground state (14 atoms, 75 k-points, further k-points of its own for the field's response): 60 s on 16 vCPUs (Intel Xeon).", "Together these used 75 vCPU-minutes."]}}